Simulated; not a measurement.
{"reaction": "Hf(MeCp)2(CH3)2 + B(OH)(OSiH3)2 → Hf(OB(OSiH3)2)(MeCp)2(CH3) + CH4", "site": "B(OH)(OSiH3)2 stands for boron's hydroxyl. The surface is silica.", "what": "Exchange. It breaks Hf–C and H–O, and makes Hf–O and H–C.", "abbreviations": {"MeCp": "methylcyclopentadienyl, C6H7"}, "about": "In area-selective deposition, unwanted growth often starts at a few sites or flaws of the surface that should stay bare. This is one first reaction at such a site, of a precursor, a fragment of one, an inhibitor, a co-reactant or a by-product. The second reactant is a small molecule that stands for one site of a surface, and its other groups only cap the bonds that would go on into the solid. It's free in the gas, so it lacks the solid's stiffness, crowding and neighbouring sites, and a cap that bends round and binds can set a value or a trend. Each molecule is taken as a monomer, though some dimerise, as many of Al's do. The entropies and rates are those of two free molecules, so they don't give a chance of sticking to a surface. The reaction was listed by rule, so the same pair may react faster in another way, and its molecules may never have been made. A complex may be held by a cap, and needn't be the lowest. Formulas show which atoms were joined at the start, and no multiple bonds.", "method": {"program": "PySCF 2.15.1, in Gaussian basis sets with density fitting. Elements beyond Kr have scalar-relativistic core potentials, and lighter ones no relativity.", "search": "The learned potential OrbMol-v2 searched each molecule's shapes, conformers and spins. It sought the path from random guesses with the bonds half made, and by drawing the free molecules together, and followed each saddle down on both sides. Isomers of one complex are taken to interconvert freely.", "structures": "The lowest few forms of each molecule and the lowest path's saddles were relaxed in ωB97X-D3(BJ), in def2-TZVP with def2-SVP on C and H. So were that path's intermediates, and the reactants' complex and the deepest one where the potential binds them by over 34 kJ/mol, in one whole spin. That functional also gave the harmonic vibrations (by finite differences), the dipoles, the Mayer bond orders and the Hirshfeld charges, whose free atoms are spherical, spin-restricted Hartree–Fock ones.", "energies": "Single points on those structures in def2-TZVPD, with no counterpoise correction. ωB97M-V is the main method, and each molecule has the spin that is lowest in it. Open shells are unrestricted, and so is a singlet saddle, pair's complex or molecule with a partly filled d shell, where ωB97X-D3(BJ) finds that lower. Those states were tested for stability only in that functional, from which the others start. The d⁰ molecules of Cr, Ru and Os were tested too, unless a doubt says otherwise, but are taken as open shells only where all four functionals prefer that by 8 kJ/mol or more, since exact exchange favours it. Other singlet molecules are restricted and untested. r²SCAN has no exact exchange, and usually puts barriers too low. Spin–orbit coupling is left out, but for the levels of free O, OH and halogen atoms, which are from separate first-order PBE0 runs in our DFT code.", "thermal_terms": "Ideal gases at 1 bar, of rigid rotors with unscaled harmonic vibrations, each in one conformer. The entropy of modes under about 100 cm⁻¹ is damped by Grimme's formula. All the methods share these terms.", "rates": "Transition-state theory from the free reactants over each saddle, with Eckart's tunnelling. That is in series with their meeting, as hard spheres 5 Å across, and with the products' parting, by detailed balance with such a meeting (or for a single product, with its falling apart at kT/h). They're forward rates, in the limit of high pressure, with any complex in a steady state. An error of 10 kJ/mol changes one eightfold at 300 °C. The shared entropies' error can be tenfold too, and isn't in the spread."}, "known_errors": ["Against measurements on small molecules, ωB97M-V missed three of our five marks. Its reaction enthalpies are off by 7 kJ/mol on average (8%) in 27 cases with no transition metal, which passed, and by 20 (24%) in 14 with one, which missed. Its 16 rates of abstraction are off threefold on average, which passed. Its 12 other rates are off twentyfold, and their changes between like cases by 106%, which missed. The worst are its only two of transition metals: Ti(NMe2)4 with NH3 is ten million times too slow, for no known reason, and Fe(CO)4 with H2, which changes spin, 20,000 times too fast. Its 20 activation energies are off by 7 kJ/mol (42%), which missed. In that order CCSD(T), which lacks that Ti case, is off by 6%, 16%, elevenfold, eightfold and 21%. Four more cases have no calculated rate. Nearly all the rates are of silanes and germanes, and none is of Mo, W, Ru, Rh or Ir, nor of an exchange between centres, a silylation, an addition to an oxo or a transfer of O.", "In 47 random cases with a rate, most of them small, a separate search from other random starts gave one over ten times higher in 1 (2%), by 300,000 times, and over ten times lower in 2.", "DFT refines only the potential's lowest saddle for a stage, unless that fails. ", "No site's model was checked against a measurement on a surface. So a small difference between two sites may be chance."], "molecules": {"Hf(MeCp)2(CH3)2": {"spin": "singlet", "reacting_bonds": ["Hf–C 2.26 Å, order 1.08"], "charges_e": ["Hf +0.53"], "dipole_D": 1.94, "symmetry_number": 2}, "B(OH)(OSiH3)2": {"spin": "singlet", "reacting_bonds": ["H–O 0.96 Å, order 0.91"], "dipole_D": 0.68, "symmetry_number": 1}, "Hf(OB(OSiH3)2)(MeCp)2(CH3)": {"spin": "singlet", "reacting_bonds": ["Hf–O 1.99 Å, order 0.86"], "charges_e": ["Hf +0.58"], "dipole_D": 2.27, "symmetry_number": 1}, "CH4": {"spin": "singlet", "reacting_bonds": ["H–C 1.10 Å, order 1.00"], "dipole_D": 0.0, "symmetry_number": 12}}, "reaction_enthalpy_at_298_K_kJ_mol": {"ωB97M-V": -195.7, "PW6B95-D3(BJ)": -199.9, "PBE0-D3(BJ)": -191.2, "r²SCAN-D4": -198.5, "range": "8.7 kJ/mol, 4% of their mean size", "signs": "agree"}, "of_which_zero_point_kJ_mol": -0.8, "reaction_entropy_at_298_K_J_mol_K": -48.8, "ωB97M-V_reaction_free_energy_at_1_bar_kJ_mol": {"100 °C": -176.5, "200 °C": -170.1, "300 °C": -163.4, "400 °C": -156.3}, "paths": [{"whole_spin": "singlet", "tries": 224, "path": "The lowest found. A lower one may exist.", "stages": [{"saddle_between": "the reactants' complex and the products' complex, by descents on the potential, whose saddle is like this one", "imaginary_mode_cm-1": "543i", "enthalpy_over_the_free_reactants_at_298_K_kJ_mol": {"ωB97M-V": 20.7, "PW6B95-D3(BJ)": 11.5, "PBE0-D3(BJ)": 17.3, "r²SCAN-D4": 14.0, "range": "9.2 kJ/mol, 58% of their mean size", "signs": "agree"}, "of_which_zero_point_kJ_mol": 2.4, "entropy_at_298_K_J_mol_K": -220.1, "parting": ["Hf–C 2.53 Å, order 0.72", "H–O 1.10 Å, order 0.52"], "forming": ["Hf–O 2.39 Å, order 0.26", "H–C 1.50 Å, order 0.38"], "other_bonds_between_the_two": ["Hf–H 2.19 Å, order 0.14"], "charge_on_the_first_reactants_atoms_e": 0.11, "structure_Å": "Hf 0.00 0.00 0.00; C 0.65 -1.60 1.51; H 0.23 -1.35 2.50; H 1.75 -1.65 1.63; H 0.31 -2.62 1.28; C 0.16 2.52 -0.12; H -0.49 3.16 0.50; H 1.11 3.05 -0.25; H -0.31 2.48 -1.11; C -2.15 0.99 2.62; H -1.52 0.43 3.33; H -3.16 1.05 3.05; H -1.75 2.01 2.56; C -2.16 0.34 1.27; C -2.06 -1.05 1.00; H -1.94 -1.83 1.75; C -2.10 -1.24 -0.40; H -2.04 -2.20 -0.91; C -2.28 0.03 -1.01; H -2.36 0.23 -2.08; C -2.33 1.00 0.02; H -2.45 2.07 -0.12; C 1.42 -3.15 -1.14; H 0.42 -3.60 -1.05; H 1.94 -3.65 -1.97; H 1.97 -3.36 -0.21; C 1.34 -1.67 -1.40; C 2.26 -0.68 -0.95; H 3.09 -0.85 -0.27; C 1.91 0.56 -1.54; H 2.41 1.50 -1.37; C 0.75 0.35 -2.34; H 0.23 1.10 -2.92; C 0.41 -1.03 -2.26; H -0.41 -1.52 -2.78; O 1.02 1.09 1.87; H 0.74 1.77 1.05; B 2.34 1.00 2.16; O 3.28 1.56 1.32; Si 4.92 1.46 1.49; H 5.36 0.04 1.44; H 5.50 2.19 0.33; H 5.38 2.08 2.75; O 2.79 0.37 3.29; Si 2.06 -0.38 4.57; H 2.23 -1.85 4.45; H 0.62 -0.04 4.65; H 2.75 0.09 5.79"}]}], "rates": {"°C": [100, 200, 300, 400], "log10_rate_constant_cm3_per_molecule_and_s": {"ωB97M-V": [-20.8, -20.2, -19.7, -19.4], "PW6B95-D3(BJ)": [-19.6, -19.2, -18.9, -18.7], "PBE0-D3(BJ)": [-20.4, -19.8, -19.4, -19.2], "r²SCAN-D4": [-19.9, -19.4, -19.1, -18.9], "range": [1.2, 1.0, 0.8, 0.7]}, "ωB97M-V_log10_chance_per_collision": [-11.2, -10.6, -10.2, -9.9], "ωB97M-V_limited_at_300_°C_by": "a saddle", "ωB97M-V_tunnelling_factor_at_the_highest_saddle": [1.2, 1.1, 1.1, 1.1]}, "run_times": ["search over shapes, conformers and spins, with the learned potential OrbMol-v2, 2 runs (35 to 43 atoms): 327 to 440 s each on 16 vCPUs (AMD EPYC, Intel Xeon).", "ωB97X-D3(BJ) relaxations and vibrations, and single points in four functionals, in PySCF (35 atoms): 4,568 s on 16 vCPUs (AMD EPYC).", "search over shapes, conformers and spins, with the learned potential OrbMol-v2, 2 runs (5 to 13 atoms): 9 to 47 s each on 4 vCPUs (AMD EPYC, Intel Xeon).", "ωB97X-D3(BJ) relaxations and vibrations, and single points in four functionals, in PySCF (13 atoms): 347 s on 8 vCPUs (AMD EPYC).", "ωB97X-D3(BJ) relaxations and vibrations, and single points in four functionals, in PySCF (43 atoms): 13,055 s on 32 vCPUs (Intel Xeon).", "ωB97X-D3(BJ) relaxations and vibrations, and single points in four functionals, in PySCF (5 atoms): 15 s on 4 vCPUs (AMD EPYC).", "search for a reaction's path, with the learned potential OrbMol-v2 (48 atoms): 5,342 s on 16 vCPUs (AMD EPYC).", "ωB97X-D3(BJ) saddle search and vibrations, and single points in four functionals, in PySCF (48 atoms): 17,927 s on 32 vCPUs (AMD EPYC).", "search for a reaction's path, with the learned potential OrbMol-v2 (48 atoms): 2,079 s on 32 vCPUs (Intel Xeon)."]}